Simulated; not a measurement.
{"series": "Diffusion of Te along grain boundaries of Cu (fcc)", "what_changes": "the boundary", "about": "These values are gathered from the members' own records, and the series may have further members that aren't given here. A pair of members is compared in the methods that have both. The methods disagree on it if two put it in opposite orders, each by more than any stated margin, and it's otherwise too close to tell if one is within that margin. Signs are counted likewise. A percentage is null where the mean size is within the margin. Agreement between methods doesn't show that they're right.", "quantities": [{"quantity": "activation energy in the easiest direction, in eV", "methods_and_checks": ["r²SCAN forms and saddles in the DFT code, from a learned potential's search, with the other methods as single points on those structures, scaled to their own lattices. They're at 0 K, with one defect in a small periodic cell. Each activation energy counts from the lowest state in its own cell, so a boundary that binds the mover can have a higher one than the crystal and still carry more. H, B, C, N and O were made to travel only as interstitials. This sort missed its lab check, of activation energies in metals. Differences between guests in one metal were off by 0.41 eV, or 148% of their measured size. Differences between metals' self-diffusion were off by 0.50 eV, or 54% of their measured size. Most guests' measurements are of the triple product, which includes segregation, and were compared with the route's top over the guest in the perfect crystal. The median of three of our higher-energy boundaries stood for a polycrystal. Each was taken in its easiest direction, though a real polycrystal needs the harder ones too."], "members": [{"member": "Σ3 (111)[1-10] symmetric tilt boundary", "r²SCAN": 1.49, "PBEsol": 1.61, "RPBE": 1.29}, {"member": "Σ11 (113)[1-10] symmetric tilt boundary", "r²SCAN": 1.26, "PBEsol": 1.35, "RPBE": 1.07}, {"member": "Σ5 (310)[001] symmetric tilt boundary", "r²SCAN": 1.24, "PBEsol": 1.35, "RPBE": 1.11}, {"member": "Σ5 (210)[001] symmetric tilt boundary", "note": "For Te in place of Cu, with one Cu vacancy, at the boundary: its highest hop along [001] moves 4 atoms at once, by 7.3 Å in all, in a cell only 8.8 Å wide, so its barrier may depend on that width.", "r²SCAN": 1.22, "PBEsol": 1.22, "RPBE": 1.02}], "agreement": {"margin": 0.05, "all methods": {"on_each_member's_sign": {"agree": 4, "disagree": 0}, "on_each_pair's_order": {"agree": 3, "disagree": 0, "too_close_to_tell": 3}}, "PBEsol against r²SCAN": {"on_each_member's_sign": {"agree": 4, "disagree": 0}, "on_each_pair's_order": {"agree": 3, "disagree": 0, "too_close_to_tell": 3}, "mean_difference": 0.08, "mean_absolute_difference_as_percent_of_the_mean_size": 6.1, "mean_absolute_difference_in_changes_between_members_as_percent_of_their_mean_size": 45.8}, "RPBE against r²SCAN": {"on_each_member's_sign": {"agree": 4, "disagree": 0}, "on_each_pair's_order": {"agree": 3, "disagree": 0, "too_close_to_tell": 3}, "mean_difference": -0.18, "mean_absolute_difference_as_percent_of_the_mean_size": 13.8, "mean_absolute_difference_in_changes_between_members_as_percent_of_their_mean_size": 26.5}}}, {"quantity": "segregation energy of the lowest state, in eV (negative where it's bound)", "methods_and_checks": ["r²SCAN forms and saddles in the DFT code, from a learned potential's search, with the other methods as single points on those structures, scaled to their own lattices. They're at 0 K, with one defect in a small periodic cell. Each activation energy counts from the lowest state in its own cell, so a boundary that binds the mover can have a higher one than the crystal and still carry more. H, B, C, N and O were made to travel only as interstitials. This sort missed its lab check, of activation energies in metals. Differences between guests in one metal were off by 0.41 eV, or 148% of their measured size. Differences between metals' self-diffusion were off by 0.50 eV, or 54% of their measured size. Most guests' measurements are of the triple product, which includes segregation, and were compared with the route's top over the guest in the perfect crystal. The median of three of our higher-energy boundaries stood for a polycrystal. Each was taken in its easiest direction, though a real polycrystal needs the harder ones too."], "members": [{"member": "Σ3 (111)[1-10] symmetric tilt boundary", "r²SCAN": 0.02, "PBEsol": 0.01, "RPBE": 0.02}, {"member": "Σ11 (113)[1-10] symmetric tilt boundary", "r²SCAN": -0.5, "PBEsol": -0.49, "RPBE": -0.39}, {"member": "Σ5 (310)[001] symmetric tilt boundary", "r²SCAN": -1.16, "PBEsol": -1.18, "RPBE": -0.98}, {"member": "Σ5 (210)[001] symmetric tilt boundary", "note": "For Te in place of Cu, with one Cu vacancy, at the boundary: its highest hop along [001] moves 4 atoms at once, by 7.3 Å in all, in a cell only 8.8 Å wide, so its barrier may depend on that width.", "r²SCAN": -1.32, "PBEsol": -1.29, "RPBE": -1.1}], "agreement": {"margin": 0.05, "all methods": {"on_each_member's_sign": {"agree": 3, "disagree": 0, "too_close_to_tell": 1}, "on_each_pair's_order": {"agree": 6, "disagree": 0}}, "PBEsol against r²SCAN": {"on_each_member's_sign": {"agree": 3, "disagree": 0, "too_close_to_tell": 1}, "on_each_pair's_order": {"agree": 6, "disagree": 0}, "mean_difference": 0.0025, "mean_absolute_difference_as_percent_of_the_mean_size": 2.3, "mean_absolute_difference_in_changes_between_members_as_percent_of_their_mean_size": 3.6}, "RPBE against r²SCAN": {"on_each_member's_sign": {"agree": 3, "disagree": 0, "too_close_to_tell": 1}, "on_each_pair's_order": {"agree": 6, "disagree": 0}, "mean_difference": 0.127, "mean_absolute_difference_as_percent_of_the_mean_size": 17.0, "mean_absolute_difference_in_changes_between_members_as_percent_of_their_mean_size": 15.6}}}, {"quantity": "activation energy in the easiest direction less the perfect crystal's, in eV", "methods_and_checks": ["r²SCAN forms and saddles in the DFT code, from a learned potential's search, with the other methods as single points on those structures, scaled to their own lattices. They're at 0 K, with one defect in a small periodic cell. Each activation energy counts from the lowest state in its own cell, so a boundary that binds the mover can have a higher one than the crystal and still carry more. H, B, C, N and O were made to travel only as interstitials. This sort missed its lab check, of activation energies in metals. Differences between guests in one metal were off by 0.41 eV, or 148% of their measured size. Differences between metals' self-diffusion were off by 0.50 eV, or 54% of their measured size. Most guests' measurements are of the triple product, which includes segregation, and were compared with the route's top over the guest in the perfect crystal. The median of three of our higher-energy boundaries stood for a polycrystal. Each was taken in its easiest direction, though a real polycrystal needs the harder ones too."], "members": [{"member": "Σ3 (111)[1-10] symmetric tilt boundary", "r²SCAN": -0.05, "PBEsol": -0.04, "RPBE": -0.05}, {"member": "Σ11 (113)[1-10] symmetric tilt boundary", "r²SCAN": -0.28, "PBEsol": -0.31, "RPBE": -0.27}, {"member": "Σ5 (310)[001] symmetric tilt boundary", "r²SCAN": -0.3, "PBEsol": -0.31, "RPBE": -0.23}, {"member": "Σ5 (210)[001] symmetric tilt boundary", "note": "For Te in place of Cu, with one Cu vacancy, at the boundary: its highest hop along [001] moves 4 atoms at once, by 7.3 Å in all, in a cell only 8.8 Å wide, so its barrier may depend on that width.", "r²SCAN": -0.32, "PBEsol": -0.43, "RPBE": -0.31}], "agreement": {"margin": 0.05, "all methods": {"on_each_member's_sign": {"agree": 3, "disagree": 0, "too_close_to_tell": 1}, "on_each_pair's_order": {"agree": 3, "disagree": 0, "too_close_to_tell": 3}}, "PBEsol against r²SCAN": {"on_each_member's_sign": {"agree": 3, "disagree": 0, "too_close_to_tell": 1}, "on_each_pair's_order": {"agree": 3, "disagree": 0, "too_close_to_tell": 3}, "mean_difference": -0.035, "mean_absolute_difference_as_percent_of_the_mean_size": 16.8, "mean_absolute_difference_in_changes_between_members_as_percent_of_their_mean_size": 45.8}, "RPBE against r²SCAN": {"on_each_member's_sign": {"agree": 3, "disagree": 0, "too_close_to_tell": 1}, "on_each_pair's_order": {"agree": 3, "disagree": 0, "too_close_to_tell": 3}, "mean_difference": 0.0225, "mean_absolute_difference_as_percent_of_the_mean_size": 9.5, "mean_absolute_difference_in_changes_between_members_as_percent_of_their_mean_size": 25.3}}}, {"quantity": "activation energy of that mover's dilute flux in the easiest direction less the perfect crystal's, in eV (with the segregation energy counted)", "methods_and_checks": ["r²SCAN forms and saddles in the DFT code, from a learned potential's search, with the other methods as single points on those structures, scaled to their own lattices. They're at 0 K, with one defect in a small periodic cell. Each activation energy counts from the lowest state in its own cell, so a boundary that binds the mover can have a higher one than the crystal and still carry more. H, B, C, N and O were made to travel only as interstitials. This sort missed its lab check, of activation energies in metals. Differences between guests in one metal were off by 0.41 eV, or 148% of their measured size. Differences between metals' self-diffusion were off by 0.50 eV, or 54% of their measured size. Most guests' measurements are of the triple product, which includes segregation, and were compared with the route's top over the guest in the perfect crystal. The median of three of our higher-energy boundaries stood for a polycrystal. Each was taken in its easiest direction, though a real polycrystal needs the harder ones too."], "members": [{"member": "Σ3 (111)[1-10] symmetric tilt boundary"}, {"member": "Σ11 (113)[1-10] symmetric tilt boundary", "r²SCAN": -0.78, "PBEsol": -0.8, "RPBE": -0.66}, {"member": "Σ5 (310)[001] symmetric tilt boundary", "r²SCAN": -1.46, "PBEsol": -1.49, "RPBE": -1.21}, {"member": "Σ5 (210)[001] symmetric tilt boundary", "note": "For Te in place of Cu, with one Cu vacancy, at the boundary: its highest hop along [001] moves 4 atoms at once, by 7.3 Å in all, in a cell only 8.8 Å wide, so its barrier may depend on that width.", "r²SCAN": -1.64, "PBEsol": -1.72, "RPBE": -1.42}]}]}